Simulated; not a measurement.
{"property": "nucleation of a metal on a surface: a small cluster, flat against heaped", "metal": "Mn", "atoms": 4, "substrate": "TiN(111), with a full layer of NH in the places of the next N", "series": ["Mn clusters on TiN(111), with a full layer of NH in the places of the next N, by the number of atoms", "Clusters of 4 atoms on TiN(111), with a full layer of NH in the places of the next N, by the metal", "Clusters of 4 Mn atoms, by the substrate"], "slab": "The slab was cut from the bulk crystal, with 7 atomic layers, of which 4 are Ti. The lowest 3 are held at the bulk's places. A held layer of O covers its back. Its cell has 120 atoms. The full, ordered layer is an idealised ending.", "method": "Plane-wave PAW DFT, with a dipole correction, a 3×3 k-mesh and 0.15 eV of Gaussian smearing, from which the energies are extrapolated to none. r²SCAN+rVV10 (cutoff 570 eV) chose the structures. RPBE (510 eV) and PBEsol (510 eV) relaxed those again wherever they give a value, with no wider search. All are on r²SCAN+rVV10's lattice. In the DFT code each final energy had a search for lower electronic states with collinear spins, which doesn't try every magnetic order. There is no spin–orbit, zero-point or thermal term, and no vibrations were calculated. The free atom is in each method's lowest state, which needn't be the real atom's.", "search": "The learned potentials PET-MAD-S v1.6.0 and PET-OMat-S v1.0.0 (with D3) and a third one relaxed 538 random, grown and altered starts, some of them as deep as the lone adatom, and any that split or came within 4.3 Å of its periodic image was dropped. r²SCAN+rVV10 at 450 eV on a 2×2 k-mesh shifted off Γ began to relax 33 of their low structures, and went on with 8, of which 4 had the full settings. A potential also chose some of the relaxations' steps, but every structure here ends on DFT's own forces (at most 0.06 eV/Å, or 0.08 in the other relaxed methods).", "definitions": "A cluster is heaped if an atom sits on top of others, or stands over 1.2 Å above one and clearly further from the slab, so an upright one counts. Any other is called flat, and can be tilted, puckered or even three-dimensional. Either may be a saddle. One under which a bond of the slab has parted counts apart, as reacted. Reactions, alloying and defects weren't searched for. But for their difference, the energies are of the lower of flat and heaped, and a positive binding is a gain.", "known_errors": "This method missed our own marks against measurements. In r²SCAN+rVV10, dimers' binding on metals had a median error of 47% (0.09 eV; always guessing the measured median gives 34%), too strong in 6 of 14, with the right sign in 10 of 11 changes over 0.1 eV. Lone atoms' binding, nearly all on metals, had a median error of 26% (0.53 eV; always guessing the measured median gives 15%), too strong in 21 of 26, with the right sign in 48 of 62 changes over 0.1 eV. Whether the flat cluster of six is the lower gave the observed wetting in 50 of 59 pairs, and wrongly said 'wets' in 9 and 'does not wet' in 0, while guessing that metals alone are wetted gets 50. No nitride, silica or passivated face was among these. A search of twice the effort from another seed, on 25 random pairs of this sort, ended over 0.1 eV lower for 8 of 129 structures and as much higher for 1 (by at most 1.2 eV, or 11% of that one's binding against free atoms). It found 6 forms that the first hadn't, and missed 3. With a denser mesh (and a metal one layer thicker) or a wider sheet, the binding per atom of 12 clusters of four against free atoms moved by at most 0.09 eV (2%). Heaped less flat moved by at most 0.11 eV (10% of its mean size), but for one case whose new search missed the lowest heap, by 2.0 eV.", "doubts": ["Some of these results are doubtful; see the notes after them."], "energies_eV": {"heaped less flat, for the whole cluster (positive if flat is lower)": {"r²SCAN+rVV10": -0.02, "RPBE": -0.61, "PBEsol": 0.3}, "binding per atom, against lone adatoms": {"r²SCAN+rVV10": 0.03, "RPBE": 0.19, "PBEsol": 0.24}, "binding of the last atom, against a lone adatom": {"r²SCAN+rVV10": -0.1, "RPBE": 0.41, "PBEsol": -0.37}, "binding per atom, against free atoms": {"r²SCAN+rVV10": 2.32, "RPBE": 1.73, "PBEsol": 3.15}, "binding against two clusters, of 2 and 2 atoms": {"r²SCAN+rVV10": -0.2, "RPBE": 0.48}}, "agreement_on_the_sign": {"heaped less flat, for the whole cluster (positive if flat is lower)": "the methods disagree", "binding per atom, against lone adatoms": "too close to tell, as a value is within 0.04 eV of zero"}, "reacted_over_the_lowest_intact_in_r²SCAN+rVV10_eV": -1.28, "structures_in_r²SCAN+rVV10": {"surface_cell_ang": [[10.35, 0.0], [-5.17, 8.96]], "flat": {"shape": "planar", "raised_atoms": 0, "distances_between_neighbours_ang": [2.83, 2.87, 2.9, 2.97], "each_atom's_nearest_in_the_slab_ang": ["N 2.08, N 2.10, N 2.13, H 2.36", "N 2.09, N 2.12, N 2.13, H 2.28, H 2.35", "N 2.10, N 2.11, N 2.13, H 2.36", "N 2.08, N 2.12, N 2.19"], "heights_over_the_clean_slab's_highest_atom_but_H_ang": [1.37, 1.38, 1.39, 1.44], "largest_move_of_a_slab_atom_but_H_ang": 0.21, "bader_charge_e": 3.18, "atoms'_Hirshfeld_moments_muB": [4.6, -4.9, -4.7, 4.4], "moment_of_the_cell_muB": -0.8, "work_function_eV": 3.66, "binding_within_the_cluster_lifted_off_and_frozen_eV": 2.48, "binding_of_that_frozen_cluster_to_the_slab_eV": 6.77, "distance_to_its_periodic_image_ang": 5.3, "atoms_from_its_middle_ang": ["Mn 0.61 -2.57 -0.02", "Mn 0.65 3.30 -0.02", "Mn -1.84 -1.14 0.00", "Mn 0.58 0.40 0.05"], "nearest_slab_atoms_ang": ["N -1.07 0.41 -1.22", "N -1.09 -2.67 -1.23", "N 1.56 1.82 -1.18", "N 1.55 -1.11 -1.21", "N -1.05 3.34 -1.29", "N 1.48 -4.08 -1.24", "N 1.50 4.82 -1.25", "N -3.58 -1.13 -1.22", "H -1.60 3.33 -0.43", "H 1.62 5.40 -0.41", "H -1.47 -3.46 -0.69", "H -1.59 1.11 -0.68", "H 2.45 1.85 -0.68", "H 1.68 -4.69 -0.44", "H 2.43 -1.10 -0.68", "H -4.26 -1.10 -0.46", "Ti -0.20 -1.13 -2.52", "Ti -0.20 1.87 -2.53", "Ti -0.22 4.86 -2.46", "Ti 2.41 3.39 -2.48", "Ti 2.41 -2.67 -2.47", "Ti -0.18 -4.17 -2.51", "Ti -2.84 0.36 -2.49", "Ti -2.83 -2.62 -2.51", "Ti 2.41 0.36 -2.53"]}, "heaped": {"shape": "three-dimensional", "raised_atoms": 1, "distances_between_neighbours_ang": [2.58, 2.58, 2.85, 2.85, 3.07, 3.12], "each_atom's_nearest_in_the_slab_ang": ["N 2.06, N 2.08, N 2.15", "N 2.09, N 2.09, N 2.12", "N 2.06, N 2.08, N 2.15", "H 3.26"], "heights_over_the_clean_slab's_highest_atom_but_H_ang": [1.37, 1.37, 1.37, 3.45], "largest_move_of_a_slab_atom_but_H_ang": 0.19, "bader_charge_e": 2.41, "atoms'_Hirshfeld_moments_muB": [4.4, -4.6, 4.4, -4.8], "moment_of_the_cell_muB": -0.3, "work_function_eV": 2.94, "binding_within_the_cluster_lifted_off_and_frozen_eV": 3.85, "binding_of_that_frozen_cluster_to_the_slab_eV": 5.43, "distance_to_its_periodic_image_ang": 7.8, "atoms_from_its_middle_ang": ["Mn 0.62 1.54 -0.52", "Mn -1.78 0.00 -0.52", "Mn 0.62 -1.54 -0.52", "Mn 0.55 0.00 1.56"], "nearest_slab_atoms_ang": ["N -1.05 1.54 -1.73", "N -1.05 -1.54 -1.73", "N 1.53 -2.95 -1.75", "N 1.53 2.95 -1.75", "N -3.54 0.00 -1.72", "N 1.55 0.00 -1.70", "H 1.88 -3.52 -0.98", "H 1.88 3.52 -0.98", "H -1.56 -2.28 -1.24", "H -1.56 2.28 -1.24", "H 2.40 0.00 -1.12", "H -4.22 0.00 -0.96", "Ti -0.17 0.00 -3.03", "Ti -0.15 3.04 -3.00", "Ti -0.15 -3.04 -3.00", "Ti 2.44 -1.52 -2.98", "Ti 2.44 1.52 -2.98", "Ti -2.82 -1.50 -3.00", "Ti -2.82 1.50 -3.00"]}, "reacted": {"shape": "three-dimensional", "distances_between_neighbours_ang": [2.62, 2.65, 2.79, 2.8, 2.82, 3.22], "each_atom's_nearest_in_the_slab_ang": ["H 1.82, N 2.04, N 2.05, N 2.11", "N 2.04, N 2.07, N 2.08", "H 1.96, N 2.06, N 2.07, N 2.11", "H 2.02"], "heights_over_the_clean_slab's_highest_atom_but_H_ang": [1.26, 1.25, 1.25, 3.48], "slab_bonds_parted": {"H–N": 1}, "largest_move_of_a_slab_atom_but_H_ang": 0.16, "bader_charge_e": 2.94, "atoms'_Hirshfeld_moments_muB": [4.1, -4.2, 3.8, 4.8], "moment_of_the_cell_muB": 8.8, "work_function_eV": 3.21, "distance_to_its_periodic_image_ang": 8.0, "atoms_from_its_middle_ang": ["Mn 1.80 0.00 -0.55", "Mn -0.62 -1.39 -0.56", "Mn -0.64 1.41 -0.56", "Mn -0.53 -0.02 1.67"], "nearest_slab_atoms_ang": ["H 0.86 1.02 0.64", "N 0.18 0.00 -1.81", "N 2.76 -1.43 -1.66", "N -2.37 1.52 -1.69", "N 0.16 -2.94 -1.70", "N -2.36 -1.48 -1.70", "N 0.17 2.99 -1.70", "N 2.76 1.48 -1.70", "H -2.95 1.46 -0.84", "H -2.95 -1.42 -0.87", "H 0.50 -3.45 -0.88", "H 0.51 3.47 -0.86", "H 3.00 2.03 -0.87", "H 3.05 -2.03 -0.88", "Ti -1.55 0.02 -2.92", "Ti 1.06 -1.48 -2.92", "Ti 1.06 1.53 -2.92", "Ti -1.56 3.04 -2.86", "Ti -1.56 -3.00 -2.87", "Ti 3.68 0.02 -2.86"]}}, "lone_adatom": {"binding_against_the_free_atom_eV": {"r²SCAN+rVV10": 2.28, "RPBE": 1.54, "PBEsol": 2.91}, "in_r²SCAN+rVV10": {"each_atom's_nearest_in_the_slab_ang": ["N 2.10, N 2.10, N 2.10, H 2.35, H 2.35, H 2.35"], "heights_over_the_clean_slab's_highest_atom_but_H_ang": [1.31], "largest_move_of_a_slab_atom_but_H_ang": 0.09, "bader_charge_e": 0.77, "atoms'_Hirshfeld_moments_muB": [5.1], "moment_of_the_cell_muB": 5.5, "work_function_eV": 3.13}}, "free_atom's_unpaired_electrons": {"r²SCAN+rVV10": 5.0, "RPBE": 5.0, "PBEsol": 5.0}, "clean_slab_in_r²SCAN+rVV10": {"work_function_eV": 2.51}, "other_runs": "Those of the lone adatom, the clean slab and the other references are in this pair's record of two atoms, and each smaller cluster's in its own.", "notes_on_the_results": {"doubts": ["The lone adatom is only metastable. A separate search found one that stretches or opens a bond of the surface, and is more strongly bound by 0.51 eV in r²SCAN+rVV10 (18% of its binding) and 0.57 eV in RPBE (27% of its binding).", "With 2, 3 and 4 Mn a reacted structure lies lower in r²SCAN+rVV10, so the intact ones that the energies use are only metastable."]}, "run_times": ["relaxations with a learned potential, and not DFT, 5 runs (124 atoms): 1 to 13 s each on one shared H100.", "search for a cluster's structures on the learned potential PET-MAD-S v1.6.0 (124 atoms): 829 s on 8 vCPUs (Intel Xeon).", "search for a cluster's structures on the learned potential PET-OMat-S v1.0.0 (124 atoms): 746 s on 8 vCPUs (AMD EPYC).", "r²SCAN+rVV10 points of a first look at a cluster, in the DFT code, 11 runs (124 atoms): 143 to 830 s each on 16 vCPUs (AMD EPYC, AMD EPYC 9755, Intel Xeon, Intel Xeon 6975P-C).", "r²SCAN+rVV10 points of a first look at a cluster (first steps chosen on PET-MAD-S v1.6.0, corrected to them), in the DFT code, 5 runs (124 atoms): 285 to 791 s each on 16 vCPUs (AMD EPYC, AMD EPYC 9755, Intel Xeon, Intel Xeon 6975P-C, Intel Xeon Platinum 8175M).", "r²SCAN+rVV10 points of a first look at a cluster (first steps chosen on PET-OMat-S v1.0.0, corrected to them), in the DFT code, 10 runs (124 atoms): 208 to 823 s each on 16 vCPUs (AMD EPYC, Intel Xeon, Intel Xeon 6975P-C).", "r²SCAN+rVV10 points that relax a cluster, in the DFT code (124 atoms): 320 s on 16 vCPUs (Intel Xeon).", "r²SCAN+rVV10 points that relax a cluster (first steps chosen on PET-MAD-S v1.6.0, corrected to them), in the DFT code (124 atoms): 494 s on 16 vCPUs (Intel Xeon 6975P-C).", "r²SCAN+rVV10 points that relax a cluster (first steps chosen on PET-OMat-S v1.0.0, corrected to them), in the DFT code, 3 runs (124 atoms): 140 to 356 s each on 16 vCPUs (AMD EPYC, Intel Xeon, Intel Xeon 6975P-C).", "r²SCAN+rVV10 points that relax a cluster, with the search for lower states, in the DFT code, 3 runs (124 atoms): 716 to 1,720 s each on 32 vCPUs (Intel Xeon).", "r²SCAN+rVV10 points that relax a cluster, with the search for lower states (first steps chosen on PET-OMat-S v1.0.0, corrected to them), in the DFT code (124 atoms): 876 s on 32 vCPUs (Intel Xeon).", "search for a cluster's structures at the lone adatom's depth, on the learned potential PET-MAD-S v1.6.0, 2 runs (124 atoms): 160 to 368 s each on 16 vCPUs (AMD EPYC, Intel Xeon).", "search for a cluster's structures at the lone adatom's depth, on the learned potential PET-OMat-S v1.0.0, 2 runs (124 atoms): 126 s each on 16 vCPUs (Intel Xeon).", "r²SCAN+rVV10 points of a first look at a cluster (first steps chosen on PET-MAD-S v1.6.0, corrected to them), in the DFT code, 5 runs (124 atoms): 26 to 32 s each on one H100.", "r²SCAN+rVV10 points of a first look at a cluster (first steps chosen on PET-OMat-S v1.0.0, corrected to them), in the DFT code, 2 runs (124 atoms): 25 to 37 s each on one H100.", "RPBE points that relax a cluster, with the search for lower states, in the DFT code, 2 runs (124 atoms): 466 to 1,360 s each on 32 vCPUs (AMD EPYC 9755, Intel Xeon).", "PBEsol points that relax a cluster, with the search for lower states, in the DFT code, 2 runs (124 atoms): 1,789 to 2,621 s each on 32 vCPUs (AMD EPYC 9755, Intel Xeon).", "r²SCAN+rVV10 single points of a cluster lifted off its slab, with the search for lower states, in the DFT code, 2 runs (4 atoms): 191 to 534 s each on 8 vCPUs (AMD EPYC 9755, Intel Xeon)."]}